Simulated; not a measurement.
{"formula": "RaSc2F8", "space_group": "C2/m", "property": "orbital make-up of the electronic states", "method": {"name": "r²SCAN, with Löwdin's projections of the states", "program": "our DFT code", "known_error": "In our tests on 61 crystals, our DFT code and VASP agreed within 0.05 eV on a centre and 1 point on a share nine times in ten, but another choice of orbitals often changes a share by 10 to 60% of itself, and typically moves a centre by 0.1 eV, or by 0.3 for an early metal's d and 0.7 for a metal's p."}, "notes": ["Our DFT code projects the states on free atoms' orbitals, made orthogonal by Löwdin's method, and our own script averages over energy, so counts and shares are approximate.", "A shell's centre is the mean energy of the middle 80% of its filled states, over all its element's atoms, and its marks are the means around their 10% and 90% points. Its count includes its share of the bonds, so a formally empty shell has one too.", "What a shell has below the lowest energy that is counted, as in the 2s bands of N, O and F, is left out, so its count can be short.", "Energies are from the valence-band top, and states are counted down to −12 eV. A shell may have gaps between its marks, so its centre is a mean and needn't be a level. Weight in a distant band can pull a mark far out, and the centre too.", "The shares of the highest filled and the lowest empty state are means over any states that are degenerate with them. Those within 0.3 eV can differ, since a flatter band nearby can outweigh that state.", "The rest of the states lies in shells that aren't named, such as most elements' outer s, or in no orbital, as between the atoms. Most metals' empty p shells aren't projected on, so their neighbours' counts and shares take in part of that weight.", "The empty d shell of Ra is projected on for the shares, and not for the counts.", "The d shells of Ra and Sc are wide enough to take in part of the neighbours' states, so their weight in the filled states can be too high.", "The values leave out spin–orbit coupling.", "The remaining notes are on the crystal's structure and ground state.", "Nearly all the compounds of Ra from which the hull is built are copies of like elements' compounds, so a missing competing phase is likelier than usual.", "The gap of a halide in r²SCAN is typically 25 to 35% too narrow, by our tests."], "caution": "The crystal's structure or ground state is in some doubt; see the notes after the results.", "structure": {"cell": {"a": 6.631, "b": 10.263, "c": 4.142, "beta": 97.11}, "sites": [["Ra", "2a", 0, 0, 0], ["Sc", "4h", 0, 0.328, 0.5], ["F", "4g", 0, 0.2743, 0], ["F", "4i", 0.41, 0, 0.241], ["F", "8j", 0.1897, 0.145, 0.5513]], "relaxed_in": "r²SCAN", "starting_structure": "a guess, made by putting other elements into another crystal's structure, with its cell estimated from like compounds, by learned potentials and a fit to DFT's volumes"}, "values": {"filled_shells": {"Sc 3d": {"electrons_per_atom": 1.0, "centre_eV": -2.6, "lower_mark_eV": -3.5, "upper_mark_eV": -1.2}, "F 2p": {"electrons_per_atom": 5.7, "centre_eV": -1.82, "lower_mark_eV": -3.3, "upper_mark_eV": -0.6}}, "shares_within_0.3_eV_of_the_valence_band_top_percent": {"F 2p": 98, "Sc 3d": 1, "the rest": 1}, "shares_within_0.3_eV_of_the_conduction_band_bottom_percent": {"Sc 3d": 94, "F 2p": 5, "Ra 6d": 1, "the rest": 1}, "shares_of_the_highest_filled_state_percent": {"F 2p": 99, "the rest": 1}, "shares_of_the_lowest_empty_state_percent": {"Sc 3d": 98, "F 2p": 1}}, "ground_state": {"method": "r²SCAN", "program": "our DFT code", "energy_above_hull_meV_per_atom": 11, "magnetic_order": "none"}, "notes_on_the_results": {"notes": ["The remaining notes are on the crystal's structure and ground state.", "The crystal lies 11 meV per atom above another structure of this formula, one built by analogy with a form of BaSc₂F₈, in space group C2."]}, "run_times": {"this_property": ["Our DFT code, r²SCAN single point with density of states, 2 runs (11 atoms, 150 k-points, 1,400-point k-mesh for the density of states): 29 to 33 s each on 16 vCPUs (Intel Xeon).", "Of these, the runs added for the analysis of the shells (methods run: r²SCAN) used 7.7 vCPU-minutes.", "Of these, the runs added for the analysis of the band edges (methods run: r²SCAN) used 8.8 vCPU-minutes.", "A calculation may also rest on runs that weren't added for it."]}}